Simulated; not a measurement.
{"formula": "Cu2HfS3", "space_group": "P2_1/m", "property": "Seebeck coefficient against doping and temperature", "of": {"carriers": "holes"}, "method": {"name": "Boltzmann equation at a constant relaxation time, on r²SCAN's bands with spin–orbit coupling", "program": "The DFT code and BoltzTraP2 26.3.1", "known_error": "In our tests on 18 doped crystals with gaps under 1 eV in r²SCAN, it missed 76 measured coefficients by 24 μV/K in the median, and nine in ten by under 100. Our checks add no k-points between the lines that a note describes, so a value can occasionally be off by several times what they show, above all where many bands cross near an edge, as in a supercell."}, "notes": ["Each mass is that of one parabolic band with as many holes and the same conductivity or Seebeck coefficient. Those are of the holes alone, and count the undoped crystal's own among them.", "The values without an axis are for grains of all orientations side by side. In so low a symmetry the axes are the conductivity's principal ones, which are found anew at each doping and temperature.", "While one sign of carrier conducts, the coefficient depends on how the relaxation time changes with energy, and not on its length. The second set of values has scattering in proportion to the density of states, which in doped crystals missed measurements by more, nearly always falling short, and sometimes had the wrong sign.", "Doping only moves the Fermi level in the static crystal's bands, which is crude at 10²¹ per cm³. Phonon drag and polarons are left out, and whether the crystal can be so doped or so heated isn't calculated.", "The remaining notes are on the crystal's structure and ground state.", "r²SCAN puts Cu's and Ag's filled d levels too high, so such a compound's gap is typically 0.6 to 1.1 eV too narrow, and can close."], "caution": "Some of these results are doubtful; see the notes after them.", "values": {"net_doping_per_cm3": [1e+18, 1e+19, 1e+20, 1e+21], "seebeck_coefficient_microvolt_per_K": {"300 K": [477, 282, 118, 58], "600 K": [563, 401, 221, 103], "900 K": [76, 383, 293, 143]}, "seebeck_coefficient_with_scattering_by_density_of_states_microvolt_per_K": {"300 K": [418, 224, 56, 11], "600 K": [498, 314, 127, 28], "900 K": [156, 324, 189, 59]}, "seebeck_coefficient_by_axis_microvolt_per_K": {"best conducting": {"300 K": [474, 279, 113, 62], "600 K": [546, 396, 216, 102], "900 K": [-37, 341, 287, 136]}, "second": {"300 K": [480, 285, 120, 35], "600 K": [576, 390, 205, 93], "900 K": [358, 432, 271, 164]}, "third": {"300 K": [492, 299, 145, 69], "600 K": [636, 455, 276, 120], "900 K": [514, 518, 353, 143]}}, "conductivity_over_relaxation_time_1e18_per_ohm_m_s": {"300 K": [0.04, 0.39, 3.3, 18], "600 K": [0.03, 0.29, 2.6, 18], "900 K": [0.15, 0.26, 2.1, 16]}, "conductivity_over_relaxation_time_by_axis_1e18_per_ohm_m_s": {"best conducting": {"300 K": [0.08, 0.78, 6.6, 35], "600 K": [0.06, 0.56, 5.0, 33], "900 K": [0.33, 0.52, 4.0, 30]}, "second": {"300 K": [0.029, 0.29, 2.6, 12], "600 K": [0.022, 0.21, 1.9, 11], "900 K": [0.069, 0.17, 1.4, 10]}, "third": {"300 K": [0.0095, 0.095, 0.89, 9.2], "600 K": [0.0095, 0.092, 0.91, 9.0], "900 K": [0.04, 0.1, 0.94, 8.9]}}, "undoped_seebeck_coefficient_microvolt_per_K": {"600 K": 52, "900 K": 0}, "undoped_seebeck_coefficient_with_scattering_by_density_of_states_microvolt_per_K": {"600 K": 344, "900 K": 98}, "undoped_seebeck_coefficient_by_axis_microvolt_per_K": {"best conducting": {"600 K": -76, "900 K": -113}, "second": {"600 K": 408, "900 K": 313}, "third": {"600 K": 544, "900 K": 503}}, "undoped_conductivity_over_relaxation_time_1e18_per_ohm_m_s": {"600 K": 0.0088, "900 K": 0.14}, "undoped_conductivity_over_relaxation_time_by_axis_1e18_per_ohm_m_s": {"best conducting": {"600 K": 0.02, "900 K": 0.33}, "second": {"600 K": 0.0045, "900 K": 0.063}, "third": {"600 K": 0.0019, "900 K": 0.035}}, "undoped_carriers_of_each_sign_per_cm3": {"600 K": 1.7e+17, "900 K": 3.3e+18}, "fermi_level_below_the_valence_band_top_eV": {"300 K": [-0.08, -0.02, 0.07, 0.23], "600 K": [-0.23, -0.11, 0.02, 0.21], "900 K": [-0.31, -0.23, -0.05, 0.18]}, "conductivity_mass_in_electron_masses": {"300 K": [0.71, 0.72, 0.84, 1.5], "600 K": [0.97, 0.98, 1.1, 1.6], "900 K": [1.3, 1.3, 1.3, 1.7]}, "seebeck_mass_in_electron_masses": {"300 K": [0.88, 0.88, 0.95, 2.0], "600 K": [1.1, 1.1, 1.2, 1.9], "900 K": [1.4, 1.4, 1.5, 1.9]}, "highest_power_factor_over_relaxation_time_1e10_W_per_m_K2_s": {"300 K": 6.3, "600 K": 19, "900 K": 34}, "doping_at_that_power_factor_per_cm3": {"300 K": 8e+20, "600 K": 9e+20, "900 K": 1e+21}, "seebeck_coefficient_at_that_power_factor_microvolt_per_K": {"300 K": 63, "600 K": 106, "900 K": 143}, "with_a_coefficient_of_at_least_100_microvolt_per_K": {"highest_power_factor_over_relaxation_time_1e10_W_per_m_K2_s": {"300 K": 4.7}, "doping_at_that_power_factor_per_cm3": {"300 K": 7e+19}, "seebeck_coefficient_at_that_power_factor_microvolt_per_K": {"300 K": 137}}, "gap_of_these_bands_eV": 0.71}, "structure": {"cell": {"a": 6.153, "b": 3.68, "c": 10.117, "beta": 94.22}, "sites": [["Cu", "2e", 0.0537, 0.25, 0.413], ["Cu", "2e", 0.6433, 0.25, 0.2571], ["Hf", "2e", 0.9876, 0.25, 0.8285], ["S", "2e", 0.2062, 0.25, 0.627], ["S", "2e", 0.2773, 0.25, 0.2483], ["S", "2e", 0.7803, 0.25, 0.0539]], "relaxed_in": "r²SCAN", "starting_structure": "a guess, made by putting other elements into another crystal's structure, and relaxing or resizing it with learned potentials"}, "ground_state": {"method": "r²SCAN", "program": "dft", "energy_above_hull_meV_per_atom": 0, "magnetic_order": "none"}, "notes_on_the_results": {"notes": ["The undoped crystal's own electrons and holes change the coefficient by 10 μV/K or more up to 10¹⁸ per cm³ at 600 K and up to 10¹⁹ at 900 K, and the second set's often at heavier doping and lower temperature too. Those values hang on the gap, and on giving electrons and holes the same relaxation time. r²SCAN usually makes a gap too narrow.", "The bands have a gap of 0.71 eV, against a gap of 0.71 eV without spin–orbit coupling.", "Within 0.3 eV of their top, the valence bands have maxima at Γ (one valley) and at Γ (one valley, 0.15 eV lower).", "The sums count the calculated bands' states within 1.2 eV of the band edges, with BoltzTraP2's limit on the Fermi function's argument (fd._FD_XMAX) set to 60. For the second set, our script finds the mean squared velocity at each energy in bins of 0.005 meV, on up to eight randomly shifted k-meshes.", "BoltzTraP2 interpolated the bands from 1,242 k-points that symmetry leaves distinct, and misses further points near the edges by about 1 meV. The crystal's lattice planes lie up to 10.1 Å apart, so each k-point near a band edge was put on a line of 16 across the zone, at right angles to those planes. As a check, the sums were repeated with lines of half as many, and with a Fourier series that is smoother from one line to the next, each time with other random shifts. That changes the given tables of Seebeck coefficients and conductivities by 1% or less, with a coefficient's size taken as at least 86 μV/K and at most 500.", "The undoped values hang on the gap, and the coefficient above all on the assumption that electrons and holes have the same relaxation time. At 300 K so few carriers cross the gap that they aren't given.", "The highest power factor is sought among the dopings of 10¹⁷ to 10²¹ per cm³ that give the coefficient the carriers' own sign, and leave the Fermi level within 0.5 eV of the gap. At 900 K it is still rising at one of those limits. At 300 K its coefficient is under 100 μV/K in size, so the carriers' own conduction of heat would leave a poor thermoelectric."]}, "run_times": {"this_property": ["r²SCAN+SOC single point with band energies, 4 runs (12 atoms, 80 k-points): from 27 s (bands at 56 k-points) to 58 s (bands at 127 k-points) on 16 vCPUs (AMD EPYC), summing to 3.0 min.", "r²SCAN+SOC single point with band energies, 4 runs (12 atoms, 80 k-points): from 54 s (bands at 211 k-points) to 2.1 min (bands at 212 k-points) on 16 vCPUs (Intel Xeon), summing to 6.0 min.", "BoltzTraP2, band interpolation and Boltzmann transport, 3 runs (12 atoms, 8 bands): from 17 s (630 irreducible k-points) to 25 s (1,242 irreducible k-points) on 4 vCPUs (AMD EPYC), summing to 63 s.", "BoltzTraP2, band interpolation and search for valleys (12 atoms, 8 bands, 403 irreducible k-points): 3 s on 4 vCPUs (AMD EPYC).", "Together these used 2.5 vCPU-hours."]}}